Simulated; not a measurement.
{"property": "how strain changes a point defect's energies", "host": "zinc-blende BAs", "formula": "BAs", "defect": "a vacancy of As paired with an interstitial H", "symbol": "v_As–H_i", "method": "Plane-wave PAW DFT, in a supercell of 256 sites with one k-point away from Γ, Gaussian smearing of 0.01 eV and no symmetry, at 0 K and without vibrations, dispersion or spin–orbit coupling. Each charge starts from its own lowest site, structure and spin, which a search of many sites, rebonded shapes and random moves had found in r²SCAN and HSE06, without strain and with an older build. Other low shapes or spins were tried again here, and any that came lower was taken. HSE06 relaxed the atoms to 0.005 eV/Å without strain, and to 0.01 at each strain of the series. DD-r²SCAN and r²SCAN each moved the atoms again, without strain. Each method has its own lattice and elastic constants, and its cutoff's middle is 510 eV in HSE06, 570 eV in DD-r²SCAN and 570 eV in r²SCAN. DD-r²SCAN is a dielectric-dependent global hybrid on r²SCAN, whose 10.7% of exact exchange is the inverse of r²SCAN's optical permittivity. G₀W₀ gives only the slope of the host's gap, on r²SCAN's orbitals and lattice and among 6×6×6 k-points. Each relaxed cell was searched for lower electronic states, with an open shell's net spin held. A strained one starts from the unstrained structure and magnetic order, so another form may come lower under strain. Dipoles come from the stress less the perfect supercell's, averaged over the defect's own symmetry. Charged formation energies have Kumagai and Oba's correction, with r²SCAN's static permittivity and its slope in the strain. Their dipoles take the band edge's own slope, in place of the program's estimated offset.", "known_error": "Against measurements, and as a share of their mean size, HSE06 missed the volumes of 12 dopants in Si, Ge, GaAs and diamond by 20% on average, the pressure shifts of 16 levels in Si, Ge, GaAs and InP by 19%, and the traceless dipoles of 6 defects in Si and diamond by 26%, with every clear sign right. Most of those levels' shifts are largely the band's own. No other host was checked, and so no oxide or nitride.", "definitions": "Strain and stress are positive in tension. The conventional cell's a lies along x and its b in the plane of x and y, and tensors are listed as xx, yy, zz, yz, xz and xy. The elastic dipole is minus the formation energy's slope in the strain, with the atoms' chemical potentials fixed. The relaxation volume is that energy's slope in the pressure, where 1 Å³ is 6.24 meV/GPa. It's the crystal's change of volume at a fixed number of sites. An atom's listed neighbours are only its nearest, and may leave out bonds that are over about a tenth longer. So these volumes and the series leave out the new site that a vacancy's atom may take elsewhere, which its formation volume and enthalpy would include. A charged defect's values depend on where its electrons go, and have the Fermi level tied to the valence band's top unless they name the conduction band. Where a strain splits either edge, dipoles and slopes take its mean, while the series takes the highest valence state and the lowest conduction one. Under biaxial strain the crystal is a film on the named plane with a free face, and under uniaxial stress a bar along the named direction with free sides, both by linear elasticity. Slopes are for the printed orientation under each equivalent plane or direction. The series takes at each sign the one that lowers the energy most, as if the defect could turn.", "notes": ["By the search it can also take the charge -1 and 0, at which it wasn't strained."], "host_crystal": {"space_group": "F-43m", "a_b_c_Å": {"HSE06": [4.771, 4.771, 4.771], "DD-r²SCAN": [4.773, 4.773, 4.773], "r²SCAN": [4.784, 4.784, 4.784]}, "volume_per_atom_Å3": {"HSE06": 13.58, "DD-r²SCAN": 13.59, "r²SCAN": 13.69}, "bulk_modulus_GPa": {"HSE06": 146, "DD-r²SCAN": 145, "r²SCAN": 141}, "elastic_constants_in_HSE06_GPa": {"C11": 296, "C12": 70, "C44": 160}, "band_gap_eV": {"HSE06": 1.82, "DD-r²SCAN": 1.87, "r²SCAN": 1.38}, "gap_under_pressure_meV_per_GPa": {"HSE06": -6.6, "DD-r²SCAN": -6.5, "r²SCAN": -7.1, "G₀W₀": -5.5}, "dipole_to_add_per_unit_charge_for_the_conduction_band_in_HSE06_eV": [-1.0, -1.0, -1.0, 0.0, 0.0, 0.0]}, "states": [{"charge": 1, "net_spin_μB": 1, "structure_in_HSE06": {"point_group_within_0.04_Å": "3m", "in_words": "One H has 1 B at 1.20 Å, and lies 0.91 Å from a site of As, which in the perfect crystal has 4 neighbours at a mean 2.07 Å.", "nearest_atoms_Å": ["H 0.00 0.00 0.00", "B 0.69 0.69 -0.69"]}, "Bader_charges_and_volumes_in_HSE06": "H -0.61 e and 8.8 Å³; the perfect host's As -0.20 e and 18.5 Å³; the perfect host's B +0.20 e and 8.7 Å³", "elastic_dipole_eV": {"HSE06": [3.2, 3.2, 3.2, -1.3, -1.3, 1.3], "DD-r²SCAN": [2.9, 2.9, 2.9, -1.2, -1.2, 1.2], "r²SCAN": [2.7, 2.7, 2.7, -1.1, -1.1, 1.1]}, "relaxation_volume_Å3": {"HSE06": 3.6, "DD-r²SCAN": 3.3, "r²SCAN": 3.1}, "relaxation_volume_with_the_Fermi_level_at_the_conduction_band_Å3": {"HSE06": 2.5, "DD-r²SCAN": 2.2, "r²SCAN": 2.0}, "slopes_of_the_formation_energy": {"meV_per_%_of_biaxial_strain": {"(0 0 1), (0 1 0), (1 0 0)": {"HSE06": -49, "DD-r²SCAN": -45, "r²SCAN": -42}}, "meV_per_%_of_strain_under_uniaxial_stress": {"[1 1 0], [1 0 -1], [0 1 -1]": {"HSE06": -37, "DD-r²SCAN": -35, "r²SCAN": -32}, "[1 -1 0], [0 1 1], [1 0 1]": {"HSE06": -11, "DD-r²SCAN": -10, "r²SCAN": -9}}}}], "agreement_of_the_methods": "Each of the defect's volumes and slopes has 3 methods. Of the 5 that aren't close to zero, they agree on every sign, and their range is a median 15% of the largest size.", "series_in_HSE06": {"hydrostatic_pressure": {"volume_change_%": [-1.5, 0.0, 1.5], "pressure_GPa": [2.26, 0.0, -2.11], "band_gap_eV": [1.805, 1.819, 1.834], "charge_+1": {"change_in_formation_energy_meV": [44, 0, -53], "the_same_at_the_conduction_band_meV": [29, 0, -38], "mean_distance_from_H_to_its_1_nearest_B_Å": [1.203, 1.203, 1.203]}}, "biaxial_strain_on_(0 0 1)_unless_another_is_named": {"strain_%": [-2.0, -1.0, 0.0, 1.0, 2.0], "stress_GPa": [-7.17, -3.45, 0.0, 3.2, 6.18], "volume_change_per_unit_strain": 1.52, "band_gap_eV": [1.548, 1.685, 1.819, 1.604, 1.396], "rise_of_the_valence_top_beyond_its_mean_slope_meV": [111, 53, 0, 99, 195], "what_spin–orbit_coupling_would_add_to_that_rise_meV": [-2, -1, 0, -34, -48], "charge_+1": {"change_in_formation_energy_meV": [114, 80, 0, 30, 23], "the_same_at_the_conduction_band_meV": [-157, -55, 0, -185, -400], "mean_distance_from_H_to_its_1_nearest_B_Å": [1.206, 1.204, 1.203, 1.203, 1.205]}}, "uniaxial_stress_along_[1 1 0]_unless_another_is_named": {"strain_%": [-1.0, 0.0, 1.0], "stress_GPa": [-3.36, 0.0, 3.17], "volume_change_per_unit_strain": 0.75, "band_gap_eV": [1.709, 1.819, 1.705], "rise_of_the_valence_top_beyond_its_mean_slope_meV": [70, 0, 48], "what_spin–orbit_coupling_would_add_to_that_rise_meV": [-27, 0, -14], "charge_+1": {"direction": ["[1 -1 0]", null, "[1 1 0]"], "change_in_formation_energy_meV": [71, 0, 4], "the_same_at_the_conduction_band_meV": [-40, 0, -111], "mean_distance_from_H_to_its_1_nearest_B_Å": [1.204, 1.203, 1.203]}}}, "run_times": ["r²SCAN relaxation and search for lower states of the perfect supercell, in the DFT code (256 atoms): 246 s on 32 vCPUs (AMD EPYC).", "r²SCAN relaxation, in the DFT code, 2 runs (256 atoms): 183 to 234 s each on 16 vCPUs (AMD EPYC).", "HSE06 relaxation and search for lower states of the perfect supercell, in the DFT code (256 atoms): 62 s on one H200.", "HSE06 relaxation and search for lower states, in the DFT code (256 atoms): 71 s on one H200.", "HSE06 relaxations and searches for lower states under strain of the perfect supercell, in the DFT code, 4 runs (256 atoms): 101 to 193 s each on one H200.", "HSE06 relaxations and searches for lower states under strain, in the DFT code (256 atoms): 459 s on one H200.", "DD-r²SCAN relaxation and search for lower states of the perfect supercell, in the DFT code (256 atoms): 87 s on one H200.", "DD-r²SCAN relaxation and search for lower states, in the DFT code (256 atoms): 97 s on one H200.", "r²SCAN relaxation and search for lower states, in the DFT code (256 atoms): 391 s on 32 vCPUs (AMD EPYC)."]}